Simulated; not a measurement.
{"formula": "Sr2Au6Al3", "space_group": "R-3c", "property": "Bader charges", "method": {"name": "r²SCAN, with Bader's analysis of the density", "program": "our DFT code", "known_error": "In our tests on over 100 crystals, our DFT code's and VASP's mean charges of an element differed by 0.01 e in the median, and by about 0.3 e at most, in perchlorates, where our DFT code's match a calculation with all the electrons."}, "notes": ["A Bader charge is not an oxidation state: in a salt it's usually smaller, and in an alloy it also counts how the atoms share the space.", "Our own script averages the atoms' charges, and gives any maximum of the density on a bond between two like atoms of a non-metal or metalloid to those atoms.", "Electrons between the atoms, as in an electride, count as an atom's unless the density has a maximum there.", "The values leave out spin–orbit coupling."], "values": {"mean_charges_e": {"Sr": 1.46, "Au": -1.28, "Al": 1.59}, "mean_basin_volumes_Å3": {"Sr": 18.1, "Au": 27.3, "Al": 8.8}}, "structure": {"cell": {"a": 8.477, "c": 21.828}, "sites": [["Sr", "12c", 0, 0, 0.089], ["Au", "36f", 0.0213, 0.3748, 0.3482], ["Al", "18e", 0.1925, 0, 0.25]], "relaxed_in": "r²SCAN", "starting_structure": "a guess, made by putting other elements into another crystal's structure, and relaxing or resizing it with learned potentials"}, "ground_state": {"method": "r²SCAN", "program": "our DFT code", "energy_above_hull_meV_per_atom": 0, "magnetic_order": "none"}, "run_times": {"this_property": ["Our DFT code, r²SCAN single point with Bader charges (22 atoms, 6×6×6 k-mesh): 29 s on 16 vCPUs (Intel Xeon)."]}}